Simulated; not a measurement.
{"property": "local vibrational modes of a defect", "host": "zinc-blende GaP", "formula": "GaP", "defect": "P on a site of Ga", "symbol": "P_Ga", "charge": "+2", "space_group_of_the_host": "F-43m", "series": ["Local modes of an atom on a site of Ga in zinc-blende GaP", "Local modes of P_Ga in zinc-blende GaP, by charge", "Local modes of P_Ga(+2) across hosts"], "method": "Every value is calculated by DFT, and not measured, in the plane-wave PAW program VASP 6.6.1, and is in the meta-GGA r²SCAN unless it's under another method's name. The cell has 64 sites, on the lattice of r²SCAN in our DFT code, with a shifted 2×2×2 k-mesh, a cutoff of 500 eV and the PAW files Ga_d_GW and P_GW. Its charge has a uniform background, and its forces no correction for that. Each run began with a rough one in PBEsol, from neutral atoms, whose mismatch in charge can set off a BRMIX warning there. The form and spin that it starts from were the lowest at this charge in HSE06, in a search of many sites, shapes and spins in our DFT code, in which this charge is stable for some Fermi levels. That leaves out states whose carrier spreads into the host's bands. Such a search misses a lower form in about 4% of cases. r²SCAN relaxed that start, and moved the light atom (P#1) by ±0.02 Å along three axes. The other force constants began as the perfect supercell's in r²SCAN, with guessed springs for new bonds. Those that a local mode needs were then calculated, by further moves along it, until at least 95% of it lay along calculated moves. That analysis is by our own code. To compare methods, r²SCAN, the screened hybrid HSE06 and the GGAs PBEsol and RPBE were each set to relax the defect in a cell of 64 sites with one k-point, and to move it there along the highest of those modes, up to three (only the highest of a degenerate set), allowing for a small change in their shape. All keep that one lattice. Each method's own would change its values. There is no dispersion term, spin–orbit coupling, temperature or zero-point expansion of the lattice.", "lab_check": "For modes of heavier atoms, r²SCAN passed a check against 45 measured lines in semiconductors, with none in an oxide. It found no mode for one. Its harmonic values of the rest were 2.0% off on average and 9% at worst, and its changes between defects in one host were 8% off, with the right sign in 269 of the 270 that were over 3%. HSE06 was about 2% off, and PBEsol and RPBE 3 to 4% too low. Over both H and heavier atoms, 45 isotope shifts were 4.6% off. Most of the measured lines were read in abstracts, reviews and tables, and no mode in a gap of the host's bands was among them.", "known_error": "No larger cell was tried in this host. In silicon, a cell of this size with this k-mesh mostly gave wavenumbers up to 3% lower than one of 216 sites, and another structure for H beside Pt or Ag. Harder PAW files at 950 eV changed 115 defects' modes by 0.5% on average and 7% at most. Moving every atom changed three defects' by at most 0.2%. A mode near a band's edge can count as local in one cell and not in another, and one can be missed if it's weakly localised, above all in a gap, or if it lies mostly on a displaced neighbour. Under 1,000 cm⁻¹ HSE06's values, which come from its forces, are now and then rough. ", "definitions": "A local mode here lies outside the perfect crystal's phonon bands (over 1% above their top, or in a gap and 2.5% clear of them), and has at least 30% of its kinetic energy on the light atoms and their neighbours. The defect's other atoms may have modes of their own, which are given apart, and only where they were calculated and lie over 2% above the bands. The point group is that of the atoms within about 3 Å of the defect, to 0.05 Å. Modes that it makes degenerate are given as one, at their mean, since the cell's shape and its k-points can split them, and can lower the point group too. Wavenumbers are harmonic unless they're called anharmonic, and are for each element's commonest isotope. Whether a mode shows in infrared absorption or Raman scattering isn't calculated. A light atom's force constants and own wavenumbers are with every other atom held, along its three principal axes, and aren't lines of a spectrum. Its quartiles are those of the wavenumbers among which its kinetic energy along that axis is shared once all atoms move. Inside the host's bands these are rough, since they rest mostly on the perfect crystal's force constants, and are no sharp lines. A small v is a vacancy.", "notes": ["It may have further local modes, whose calculation didn't settle."], "structure_in_r²SCAN": {"shape": "One P lies on a 4-fold site of Ga, with 4 P at 2.25 Å.", "point_group": "Td", "atoms_Å": {"P#1": "0.000 0.000 0.000", "P#2": "1.300 1.300 1.301", "P#3": "-1.300 1.301 -1.301", "P#4": "1.300 -1.301 -1.300", "P#5": "-1.300 -1.301 1.301"}, "largest_force_left_eV/Å": 0.002}, "electrons_in_r²SCAN": {"net_spin_μB": 0, "least_gap_within_one_spin_at_the_k_point_eV": 1.56, "energies_of_other_net_spins_above_it_unrelaxed_with_64_sites_and_one_k_point_eV": {"2 μB": 1.54}}, "top_of_the_host's_phonon_bands_in_r²SCAN": "398 cm⁻¹, from the force constants of a perfect cell of 216 sites. Those lack the long-range field of the longest longitudinal optical waves, which may lie higher, or in a gap. Without that field a gap among the optical bands can also close, and a mode in it then isn't listed.", "local_modes": [{"r²SCAN_wavenumber_cm⁻¹": 421, "degeneracy": 3, "split_in_this_cell_into_cm⁻¹": [421, 421, 420], "lies": "6% above the host's phonon bands, but so near them that the longest longitudinal optical waves, which the cell lacks, may reach it", "shares_of_its_kinetic_energy": {"P#1": 0.49, "P#5": 0.09, "P#2": 0.09, "P#3": 0.09, "P#4": 0.09}, "by_method_with_64_sites_and_one_k_point_cm⁻¹": {"r²SCAN": 417, "HSE06": 437, "PBEsol": 405, "RPBE": 419}, "methods'_range_as_%_of_their_mean": 7.8}], "light_atoms_in_r²SCAN": [{"atom": "P#1", "neighbours_Å": {"P#2": 2.252, "P#4": 2.252, "P#5": 2.252, "P#3": 2.252}, "principal_axes": [{"axis": "0.32 0.75 0.57", "force_constant_eV/Å²": 13.4, "own_wavenumber_cm⁻¹": 343, "quartiles_cm⁻¹": [220, 400, 420]}, {"axis": "0.74 0.18 -0.65", "force_constant_eV/Å²": 13.4, "own_wavenumber_cm⁻¹": 343, "quartiles_cm⁻¹": [220, 400, 420]}, {"axis": "0.59 -0.63 0.50", "force_constant_eV/Å²": 13.4, "own_wavenumber_cm⁻¹": 343, "quartiles_cm⁻¹": [220, 400, 420]}]}], "bonds_by_method_with_64_sites_and_one_k_point_Å": {"mean from P#1 to P#2, P#4, P#5 and P#3": {"r²SCAN": 2.252, "HSE06": 2.245, "PBEsol": 2.258, "RPBE": 2.25}}, "host_crystal": {"primitive_cell_Å": ["2.7260 -2.7260 0.0000", "-2.7260 0.0000 -2.7260", "2.7260 2.7260 0.0000"], "supercell_matrices": {"64 sites": [[-2, -4, -2], [-2, 0, 2], [-2, 0, -2]]}}, "run_times": ["r²SCAN relaxation, force constants and local modes, in VASP, in the small cell, on a 2×2×2 k-mesh (64 atoms): 6,653 s on 32 vCPUs (AMD EPYC).", "r²SCAN relaxation and displacements, in VASP, in the small cell (64 atoms): 548 s on 16 vCPUs (AMD EPYC).", "HSE06 relaxation and displacements, in VASP, in the small cell (64 atoms): 692 s on 32 vCPUs (AMD EPYC).", "PBEsol relaxation and displacements, in VASP, in the small cell (64 atoms): 291 s on 16 vCPUs (AMD EPYC).", "RPBE relaxation and displacements, in VASP, in the small cell (64 atoms): 314 s on 16 vCPUs (Intel Xeon).", "r²SCAN single point at another spin, in VASP, in the small cell (64 atoms): 171 s on 16 vCPUs (AMD EPYC)."]}